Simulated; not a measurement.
{"film": "amorphous In–Ga–Zn oxide (In:Ga:Zn = 2:3:1)", "defect": "one Cl in place of an O", "series": "Cl atoms in place of O in amorphous In–Ga–Zn oxide (In:Ga:Zn = 2:3:1), from site to site", "method": "Plane-wave PAW DFT in our DFT code, at the one k-point (¼, ¼, ¼) and at the film's own fixed lattice. r²SCAN found the structures, with the middle of a smooth cutoff at 330 eV in the searches and then at 540 eV. HSE06, DD-PBE0 and HISS are single points at those structures, at 510 eV. DD-PBE0 has 1/ε∞ = 0.282 of exact exchange, by the film's calculated ε∞, and HISS is a double range-separated hybrid. An even number of electrons was relaxed without spin, and then tested for a lower magnetic state in r²SCAN, but not in the hybrids. \"HSE06, relaxed\" is no single point, but has each structure converged again in HSE06. At each charge DFT relaxed starting structures about the site. Where a first round of those gave a form of the wanted sort, with an even number of electrons, a learned potential proposed more. The lowest form of that sort was taken, which needn't be the lowest in the cell. Where hops were searched, it then settled, step by step, into any lower minimum that it reaches with its charge kept, either over less than 0.2 eV or, if that minimum is no hop away, by a way no higher than its lowest hop. The film wasn't annealed about it. At +1 it's the ion Cl⁻ at the chosen O's site, or within 2.5 Å of it. At −1, r²SCAN searched for a form that traps two further electrons on metals, of which one lies within 4.2 Å of that site or of the ion. Where there is none, or the level (+1/−1) lies over the conduction edge, it's a shallow donor as far as this search shows, and any such trap is at most metastable. Its starts had the ion at or beside its site, so that form and level are for an ion that has had no time to diffuse away. Parting into a neutral vacancy and a distant ion is often lower, and is estimated apart, where both were calculated. That adds the vacancy's formation energy to that of the added ion that is its cell's lowest in r²SCAN, with no interaction or barrier. Charge 0 wasn't searched, since all three traps of one electron that we tested gave it to the band in a larger cell. A hop moves the defect by over 1.5 Å, or changes which anions are bonded to each other. It keeps its charge all the way, and in r²SCAN has a barrier back of at least 0.15 eV. Ways on which the charge leaves for a band weren't aimed at, and don't count. A move of under 2.5 Å counts only if the ion both loses a metal and gains one. Changing places with an O was hardly searched. A hop may only cross the void that it's in, and leaving that can take several times as much, so the lowest doesn't show how mobile it is. Its hops were aimed at places between the film's atoms. Most leave its own site vacant, though an O may move in. Those by way of a second vacancy, which may be far lower, weren't searched. A hop's barrier is r²SCAN's highest saddle over the start, with no zero-point energy or correction for images. Where it has several, those within 0.1 eV of that one were tested too, and some lower ones, as where its prefactor is large. Its rate adds the waiting time over any of them that lengthens the wait by a quarter or more in some method. An untested one may still be the slowest. A rate is along that one way, and counts no time in any minimum but the start. A hop's end may fall further. A single hop may be undone, so these aren't the activation energies of diffusion. Climbing-image nudged elastic bands (NEBs) ran towards the likeliest neighbouring minima. A saddle was sought at each hump, and any that converged was relaxed down both sides, until saddles, or NEBs with no hump, joined the two ends, or a few rounds had run. The lowest hops found are given, with each sort of end in turn. Rates are from harmonic transition-state theory with quantum modes and no thermal expansion, times Skodje and Truhlar's tunnelling factor for a parabolic barrier. A prefactor is one saddle's rate divided by exp(−barrier/kT), so it includes the zero-point energy, which the barrier leaves out. Every method's rate has r²SCAN's prefactor, in which any other mode within 15 cm⁻¹ of zero counts as 15. The modes are the whole cell's, at the lower cutoff. Structures and charges are r²SCAN's. A way that was still unjoined after a few rounds of NEBs was dropped, unless those put it under every joined hop, in which case more were run. In, Ga and Zn count as bonded to O, F or N within 2.65, 2.35 and 2.5 Å, and to Cl within 0.35 more. Two anions are bonded within 2.1 Å, or 2.3 with Cl. A metal's count of O leaves out an added O₂. Its bond to O is broken or made if it passes that length by 0.15 Å on both sides.", "film's_making": "The film is modelled by 8 cubic, periodic and stoichiometric cells of 174 atoms, with no surface and no hydrogen of their own. A learned potential cooled each from a melt, at 10 K/ps from 1,900 to 700 K, at no pressure. r²SCAN relaxed the cells to zero pressure, though a cube keeps a shear stress of about 1 GPa, and aged them: it put a vacancy (neutral, and +2) or a proton at each O, or a hydride beside each metal atom, relaxed, undid that and relaxed again, and kept any form that was over 0.04 eV lower with no O–O or metal–metal bond. A wider search can still find lower ones. A sputtered or ALD film isn't made so, and its structure may differ.", "known_errors": "At 14 sites of seven such defects in two compositions, r²SCAN's search was repeated with about twice the starts and paths. Two, of F and Cl in an O's place, found lower starts and hadn't ended. Of the others' 14 lowest barriers, eight stayed within 0.05 eV, and six fell, by 3 to 23%, so a lower hop is often missed. Converged again in cells four times as large, in r²SCAN at the lower cutoff, 13 barriers moved by 0.06 eV (root mean square; 4% of their mean), and one of them by about 20%. Another, which moves 26 atoms, didn't converge there. At the same structures, 94 r²SCAN barriers, none of them O₂'s, differed in VASP by 0.05 eV (root mean square; 4% of their mean), and the oxide ion's by 9%. Against the RPA at the same structures, 131 barriers of F, Cl, N₂ and the oxide ion differed by 8% in r²SCAN, 4% in HSE06, 5% in DD-PBE0 and 14% in HISS (root mean squares, over their mean of 1.3 eV). These defects' prefactors weren't tested, and nor was the harmonic approximation.", "lab_check": "We know of no measured barrier or rate that is surely this defect's, so these values are unchecked.", "cell": {"atoms": "In24 Ga36 Zn12 O102", "side_Å": 13.03, "film's_density_g/cm³": 5.81}, "site": "cell 1, site 82 (In2GaZn), an O that was chosen at random, apart from its cell's others", "charges": [{"charge": "+1", "start": {"it_is": "a chloride ion", "its_anions": [{"atom": "Cl", "its_metals_(and_how_many_O_each_has)": "Ga at 2.27 Å (3 O), Zn at 2.40 Å (3 O), In at 2.62 Å (5 O)", "Bader_charge_e": -0.63}]}, "search": "18 relaxations at neighbouring places, 12 NEBs and 12 saddles, some of which may be the same", "hops": [{"hop": "Cl moves to another place", "its_move_Å": 2.87, "its_metals": {"kept": "Zn", "lost": "InGa", "gained": "In2"}, "from_its_site_at_the_start_and_the_end_Å": [0.6, 2.4], "an_O_ends_within_1_Å_of_where_it_was": true, "saddles_on_the_way": 2, "film's_change": {"furthest_move": "Cl by 2.87 Å", "move_over_0.5_Å": "1 Cl, 1 O, 1 Ga and 1 Zn", "bonds_broken": "1 In–O and 1 Ga–O", "bonds_made": "1 In–O, 1 Ga–O and 1 Zn–O"}, "saddle": {"its_unstable_mode_moves_most": "O", "its_anions": [{"atom": "Cl", "its_metals_(and_how_many_O_each_has)": "Zn at 2.35 Å (4 O), Ga at 2.48 Å (4 O), In at 2.53 Å (5 O), In at 2.67 Å (5 O)", "Bader_charge_e": -0.63}], "moving_O's_metals": "Ga at 1.91 Å (4 O), Ga at 2.03 Å (6 O), Zn at 2.07 Å (4 O)", "atoms_within_3.5_Å_of_the_moving_O_xyz": "O 0.00 0.00 0.00; Ga -1.38 1.08 0.75; Ga 0.87 -0.28 1.81; Zn -0.42 -0.94 -1.79; O -0.88 0.22 2.38; O 2.47 -0.33 0.75; Cl -2.04 0.76 -1.62; O 0.18 -2.63 -1.10; In 2.11 -2.05 -0.42; O 2.03 -0.70 -2.21; O 1.01 -2.53 1.47; O -1.04 2.87 0.66; In 2.19 1.32 -2.06; In -0.85 -3.15 0.76", "imaginary_wavenumber_cm⁻¹": 40}, "end": {"it_is": "a chloride ion", "its_anions": [{"atom": "Cl", "its_metals_(and_how_many_O_each_has)": "In at 2.41 Å (4 O), Zn at 2.42 Å (4 O), In at 2.88 Å (5 O)", "Bader_charge_e": -0.65}]}, "end_over_the_start_eV": {"r²SCAN": -1.33, "HSE06": -1.23, "DD-PBE0": -1.23, "HISS": -1.2}, "barrier_eV": {"r²SCAN": 1.58, "HSE06": 1.7, "DD-PBE0": 1.75, "HISS": 1.98}, "barrier's_range_across_methods": {"eV": 0.41, "percent_of_their_mean": 23}, "zero-point_change_eV": -0.05, "rates": {"100 °C": {"prefactor_THz": 35.0, "log10_of_the_rate_per_second": {"r²SCAN": -7.8, "HSE06": -9.4, "DD-PBE0": -10.1, "HISS": -13.2}, "range_in_decades": 5.5}, "250 °C": {"prefactor_THz": 27.0, "log10_of_the_rate_per_second": {"r²SCAN": -1.8, "HSE06": -2.9, "DD-PBE0": -3.4, "HISS": -5.7}, "range_in_decades": 3.9}, "400 °C": {"prefactor_THz": 24.0, "log10_of_the_rate_per_second": {"r²SCAN": 1.6, "HSE06": 0.7, "DD-PBE0": 0.3, "HISS": -1.5}, "range_in_decades": 3.0}}}], "barriers_of_the_other_hops_that_were_found,_in_r²SCAN_at_the_lower_cutoff_eV": [1.59], "notes": ["r²SCAN's search also met a minimum 1.33 eV under the start, with the defect 2.9 Å away and 4 of the atoms moved by over 0.5 Å.", "At the start, relaxing in HSE06 led to another structure, with a move of 0.5 Å, so that has no value."]}], "note_on_the_runs": "A run of rough relaxations has up to four, with the time of all and the steps of the longest.", "run_times": ["rough r²SCAN relaxations of a search, in our DFT code, 5 runs (174 atoms): 391 to 2,235 s each on 4 vCPUs (AMD EPYC, Intel Xeon).", "rough r²SCAN bands, with their saddles and descents, in our DFT code, 12 runs (174 atoms): 344 to 6,035 s each on 4 vCPUs (AMD EPYC, AMD EPYC 9755, Intel Xeon).", "r²SCAN saddle search and single point, in our DFT code (174 atoms): 223 s on 8 vCPUs (AMD EPYC).", "single points in HSE06, DD-PBE0, HISS, with the search for lower states, in our DFT code, 2 runs (174 atoms): 44 to 59 s each on one H100.", "HSE06 saddle search and single point, in our DFT code (174 atoms): 43 s on one H100.", "r²SCAN relaxation and single point, in our DFT code (174 atoms): 489 s on 8 vCPUs (Intel Xeon).", "HSE06 relaxation and single point, in our DFT code (174 atoms): 26 s on one H100.", "the whole cell's rough r²SCAN force constants, by finite differences, in our DFT code, 2 runs (174 atoms): 194 to 251 s each on one H100."]}